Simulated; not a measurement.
{"series": "Paramagnetic pairs with Ge on a site of Y in bixbyite Y₂O₃, at the charge -1", "what_changes": "its partner (a small v is a vacancy)", "about": "These values are gathered from the members' own records, and the series may have further members that aren't given here. A pair of members is compared in the methods that have both. The methods disagree on it if two put it in opposite orders, each by more than any stated margin, and it's otherwise too close to tell if one is within that margin. Signs are counted likewise. A percentage is null where the mean size is within the margin. Agreement between methods doesn't show that they're right.", "quantities": [{"quantity": "the principal hyperfine coupling of ¹⁷O, for the shell and along the axis where it's largest in HSE06, in MHz", "methods_and_checks": ["These are calculated by DFT in VASP, in HSE06, a dielectric-dependent PBE0, r²SCAN and PBEsol, all at HSE06's static structure, with no spin–orbit coupling. Even in the hybrids, a small isotropic part can be off by tens of per cent or more for that reason, as each record's tests on radicals show. Each cell has one k-point. For the same spin density a coupling goes as 1/S. Against measured couplings, HSE06's median error in size was 7% for nuclei other than transition-metal guests' own, which passed our check, and 39% for those, which missed it: d³ and d⁵ ions were too small, and the d⁷ and d⁸ ions of Co, Ni and Cu too large."], "members": [{"member": "Ca_Y, S = 1/2", "note": "on site 1 of Y's 2 kinds (6 O at a mean 2.28 Å in the crystal) and site 2 of Y's 2 kinds (6 O at a mean 2.28 Å in the crystal); never the lowest charge", "HSE06": -118.0, "DD-PBE0": -119.0, "r²SCAN": -123.0, "PBEsol": -104.0}, {"member": "F_O, S = 1/2", "note": "on site 2 of Y's 2 kinds (6 O at a mean 2.28 Å in the crystal)", "HSE06": -18.2, "DD-PBE0": -18.6, "r²SCAN": -24.9, "PBEsol": -14.7}, {"member": "Ge_Y, S = 1/2", "note": "on site 1 of Y's 2 kinds (6 O at a mean 2.28 Å in the crystal) and site 2 of Y's 2 kinds (6 O at a mean 2.28 Å in the crystal); never the lowest charge", "HSE06": -108.0, "DD-PBE0": -109.0, "r²SCAN": -110.0, "PBEsol": -102.0}, {"member": "H_i, S = 1/2", "note": "on site 2 of Y's 2 kinds (6 O at a mean 2.28 Å in the crystal); never the lowest charge", "HSE06": -49.0, "DD-PBE0": -49.1, "r²SCAN": -53.5, "PBEsol": -46.7}, {"member": "Hf_Y, S = 1/2", "note": "on site 1 of Y's 2 kinds (6 O at a mean 2.28 Å in the crystal) and site 2 of Y's 2 kinds (6 O at a mean 2.28 Å in the crystal)", "HSE06": -18.8, "DD-PBE0": -19.1, "r²SCAN": -25.9, "PBEsol": -15.1}, {"member": "N_O, S = 1/2", "note": "on site 2 of Y's 2 kinds (6 O at a mean 2.28 Å in the crystal); never the lowest charge", "HSE06": -109.0, "DD-PBE0": -110.0, "r²SCAN": -112.0, "PBEsol": -105.0}, {"member": "Si_Y, S = 1/2", "note": "on site 1 of Y's 2 kinds (6 O at a mean 2.28 Å in the crystal) and site 2 of Y's 2 kinds (6 O at a mean 2.28 Å in the crystal); never the lowest charge", "HSE06": -40.1, "DD-PBE0": -40.7, "r²SCAN": -41.7, "PBEsol": -37.9}, {"member": "Zr_Y, S = 1/2", "note": "on site 1 of Y's 2 kinds (6 O at a mean 2.28 Å in the crystal) and site 2 of Y's 2 kinds (6 O at a mean 2.28 Å in the crystal); a small coupling of Zr is rough", "HSE06": -18.7, "DD-PBE0": -19.1, "r²SCAN": -25.9, "PBEsol": -15.1}, {"member": "v_Y, S = 1/2", "note": "on site 1 of Y's 2 kinds (6 O at a mean 2.28 Å in the crystal) and site 2 of Y's 2 kinds (6 O at a mean 2.28 Å in the crystal); never the lowest charge", "HSE06": -294.0, "DD-PBE0": -297.0, "r²SCAN": -335.0, "PBEsol": -232.0}], "agreement": {"margin": 1.0, "all methods": {"on_each_member's_sign": {"agree": 9, "disagree": 0}, "on_each_pair's_order": {"agree": 31, "disagree": 0, "too_close_to_tell": 5}}, "DD-PBE0 against HSE06": {"on_each_member's_sign": {"agree": 9, "disagree": 0}, "on_each_pair's_order": {"agree": 32, "disagree": 0, "too_close_to_tell": 4}, "mean_difference": -0.867, "mean_absolute_difference_as_percent_of_the_mean_size": 1.0, "mean_absolute_difference_in_changes_between_members_as_percent_of_their_mean_size": 0.9}, "r²SCAN against HSE06": {"on_each_member's_sign": {"agree": 9, "disagree": 0}, "on_each_pair's_order": {"agree": 32, "disagree": 0, "too_close_to_tell": 4}, "mean_difference": -8.68, "mean_absolute_difference_as_percent_of_the_mean_size": 10.1, "mean_absolute_difference_in_changes_between_members_as_percent_of_their_mean_size": 11.1}, "PBEsol against HSE06": {"on_each_member's_sign": {"agree": 9, "disagree": 0}, "on_each_pair's_order": {"agree": 31, "disagree": 0, "too_close_to_tell": 5}, "mean_difference": 11.3, "mean_absolute_difference_as_percent_of_the_mean_size": 13.1, "mean_absolute_difference_in_changes_between_members_as_percent_of_their_mean_size": 17.0}}}, {"quantity": "the principal hyperfine coupling of ⁸⁹Y, for the shell and along the axis where it's largest in HSE06, in MHz", "methods_and_checks": ["These are calculated by DFT in VASP, in HSE06, a dielectric-dependent PBE0, r²SCAN and PBEsol, all at HSE06's static structure, with no spin–orbit coupling. Even in the hybrids, a small isotropic part can be off by tens of per cent or more for that reason, as each record's tests on radicals show. Each cell has one k-point. For the same spin density a coupling goes as 1/S. Against measured couplings, HSE06's median error in size was 7% for nuclei other than transition-metal guests' own, which passed our check, and 39% for those, which missed it: d³ and d⁵ ions were too small, and the d⁷ and d⁸ ions of Co, Ni and Cu too large."], "members": [{"member": "Ca_Y, S = 1/2", "note": "on site 1 of Y's 2 kinds (6 O at a mean 2.28 Å in the crystal) and site 2 of Y's 2 kinds (6 O at a mean 2.28 Å in the crystal); never the lowest charge", "HSE06": -6.06, "DD-PBE0": -6.04, "r²SCAN": -6.57, "PBEsol": -7.65}, {"member": "F_O, S = 1/2", "note": "on site 2 of Y's 2 kinds (6 O at a mean 2.28 Å in the crystal)", "HSE06": -14.0, "DD-PBE0": -14.2, "r²SCAN": -13.5, "PBEsol": -14.7}, {"member": "Ge_Y, S = 1/2", "note": "on site 1 of Y's 2 kinds (6 O at a mean 2.28 Å in the crystal) and site 2 of Y's 2 kinds (6 O at a mean 2.28 Å in the crystal); never the lowest charge", "HSE06": -13.0, "DD-PBE0": -13.0, "r²SCAN": -13.9, "PBEsol": -14.8}, {"member": "H_i, S = 1/2", "note": "on site 2 of Y's 2 kinds (6 O at a mean 2.28 Å in the crystal); never the lowest charge", "HSE06": -6.24, "DD-PBE0": -6.32, "r²SCAN": -5.52, "PBEsol": -6.67}, {"member": "Hf_Y, S = 1/2", "note": "on site 1 of Y's 2 kinds (6 O at a mean 2.28 Å in the crystal) and site 2 of Y's 2 kinds (6 O at a mean 2.28 Å in the crystal)", "HSE06": -12.5, "DD-PBE0": -12.7, "r²SCAN": -12.0, "PBEsol": -13.3}, {"member": "N_O, S = 1/2", "note": "on site 2 of Y's 2 kinds (6 O at a mean 2.28 Å in the crystal); never the lowest charge", "HSE06": -17.1, "DD-PBE0": -17.2, "r²SCAN": -17.8, "PBEsol": -18.6}, {"member": "Si_Y, S = 1/2", "note": "on site 1 of Y's 2 kinds (6 O at a mean 2.28 Å in the crystal) and site 2 of Y's 2 kinds (6 O at a mean 2.28 Å in the crystal); never the lowest charge", "HSE06": -91.4, "DD-PBE0": -91.9, "r²SCAN": -94.0, "PBEsol": -91.2}, {"member": "Zr_Y, S = 1/2", "note": "on site 1 of Y's 2 kinds (6 O at a mean 2.28 Å in the crystal) and site 2 of Y's 2 kinds (6 O at a mean 2.28 Å in the crystal); a small coupling of Zr is rough", "HSE06": -12.6, "DD-PBE0": -12.7, "r²SCAN": -12.0, "PBEsol": -13.2}, {"member": "v_Y, S = 1/2", "note": "on site 1 of Y's 2 kinds (6 O at a mean 2.28 Å in the crystal) and site 2 of Y's 2 kinds (6 O at a mean 2.28 Å in the crystal); never the lowest charge", "HSE06": 8.81, "DD-PBE0": 8.91, "r²SCAN": 9.06, "PBEsol": 7.71}], "agreement": {"margin": 1.0, "all methods": {"on_each_member's_sign": {"agree": 9, "disagree": 0}, "on_each_pair's_order": {"agree": 31, "disagree": 0, "too_close_to_tell": 5}}, "DD-PBE0 against HSE06": {"on_each_member's_sign": {"agree": 9, "disagree": 0}, "on_each_pair's_order": {"agree": 31, "disagree": 0, "too_close_to_tell": 5}, "mean_difference": -0.118, "mean_absolute_difference_as_percent_of_the_mean_size": 0.7, "mean_absolute_difference_in_changes_between_members_as_percent_of_their_mean_size": 0.8}, "r²SCAN against HSE06": {"on_each_member's_sign": {"agree": 9, "disagree": 0}, "on_each_pair's_order": {"agree": 31, "disagree": 0, "too_close_to_tell": 5}, "mean_difference": -0.238, "mean_absolute_difference_as_percent_of_the_mean_size": 4.0, "mean_absolute_difference_in_changes_between_members_as_percent_of_their_mean_size": 4.7}, "PBEsol against HSE06": {"on_each_member's_sign": {"agree": 9, "disagree": 0}, "on_each_pair's_order": {"agree": 31, "disagree": 0, "too_close_to_tell": 5}, "mean_difference": -0.924, "mean_absolute_difference_as_percent_of_the_mean_size": 4.8, "mean_absolute_difference_in_changes_between_members_as_percent_of_their_mean_size": 3.0}}}]}